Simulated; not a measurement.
{"formula": "Bi3ScCr2O12", "space_group": "C2/c", "property": "band gap", "method": {"name": "HSE06, without phonons or spin–orbit coupling, but for the values that name the coupling", "program": "dft", "known_error": "We have no test on chromates, and in our tests on 35 oxides of other early transition metals with wide gaps, HSE06 lay 1.0 eV above the measured edge of absorption on average."}, "notes": ["The chromate ion also absorbs light below this gap, by an excitation within the ion, so the gap is no edge of absorption.", "HSE06's band edges were sought on its k-mesh, at points where the ground state's bands lie at or near their edges, and where its own levels pointed to a narrower gap. So a place that symmetry doesn't fix is usually taken from those bands, and is only rough.", "The change that spin–orbit coupling makes to the gap is from HSE06 made self-consistent with it.", "Coordinates of k are in the reciprocal axes of the conventional cell."], "structure": {"cell": {"a": 16.437, "b": 11.748, "c": 5.263, "beta": 102.79}, "sites": [["Bi", "4e", 0, 0.1692, 0.25], ["Bi", "8f", 0.1596, 0.3827, 0.4313], ["Sc", "4e", 0, 0.5855, 0.25], ["Cr", "8f", 0.1688, 0.1304, 0.9409], ["O", "8f", 0.0473, 0.3002, 0.5215], ["O", "8f", 0.0854, 0.4756, 0.0881], ["O", "8f", 0.0962, 0.0475, 0.7942], ["O", "8f", 0.1245, 0.2178, 0.1318], ["O", "8f", 0.2056, 0.2022, 0.7254], ["O", "8f", 0.2527, 0.4416, 0.8796]], "relaxed_in": "r²SCAN", "starting_structure": "a guess, made by putting other elements into another crystal's structure, and relaxing or resizing it with learned potentials"}, "values": {"band_gap_eV": 2.9, "gap_type": "indirect", "valence_top_at": "near k = (1, 0, −0.38)", "conduction_bottom_at": "zone-boundary point k = (1, 0, 0)", "least_direct_gap_eV": 3.02, "least_direct_gap_at": "near k = (0.8, 0, −0.4)", "band_gap_with_spin_orbit_eV": 2.88, "least_direct_gap_with_spin_orbit_eV": 2.98}, "ground_state": {"method": "r²SCAN", "program": "dft", "energy_above_hull_meV_per_atom": 0, "band_gap_eV": 2.07, "band_gap_with_spin_orbit_eV": 2.06, "magnetic_order": "none"}, "run_times": {"this_property": ["HSE06 single point with band energies (36 atoms, 24 k-points, bands at 5 k-points): 51 s on 32 vCPUs (AMD EPYC).", "HSE06 single point with band energies (36 atoms, 12 k-points, bands at 3 k-points): 36 s on 16 vCPUs (AMD EPYC).", "HSE06+SOC single point with band energies (36 atoms, 12 k-points, bands at 3 k-points): 3.0 min on 32 vCPUs (AMD EPYC).", "Together these used 2.2 vCPU-hours."]}}